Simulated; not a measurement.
{"formula": "Nb3Pt4Ga2", "space_group": "C2/m", "property": "Bader charges", "method": {"name": "r²SCAN, with Bader's analysis of the density", "program": "our DFT code", "known_error": "In our tests on over 100 crystals, our DFT code's and VASP's mean charges of an element differed by 0.01 e in the median, and by about 0.3 e at most, in perchlorates, where our DFT code's match a calculation with all the electrons."}, "notes": ["Sites are numbered by element in the order of the structure's list, and are given only where an element's atoms differ by 0.05 e or more.", "A Bader charge is not an oxidation state: in a salt it's usually smaller, and in an alloy it also counts how the atoms share the space.", "Our own script averages the atoms' charges, and gives any maximum of the density on a bond between two like atoms of a non-metal or metalloid to those atoms.", "Electrons between the atoms, as in an electride, count as an atom's unless the density has a maximum there.", "The values leave out spin–orbit coupling."], "structure": {"cell": {"a": 9.402, "b": 4.505, "c": 8.227, "beta": 126.05}, "sites": [["Nb", "2a", 0, 0, 0], ["Nb", "4i", 0.3346, 0, 0.3262], ["Pt", "4i", 0.0658, 0, 0.3924], ["Pt", "4i", 0.2866, 0, 0.9445], ["Ga", "4i", 0.3892, 0, 0.7209]], "relaxed_in": "r²SCAN", "starting_structure": "a guess, made by putting other elements into another crystal's structure, and relaxing or resizing it with learned potentials"}, "values": {"mean_charges_e": {"Nb": 1.21, "Pt": -1.1, "Ga": 0.38}, "charges_of_unlike_sites_e": {"Pt1": -1.15, "Pt2": -1.04}, "mean_basin_volumes_Å3": {"Nb": 13.3, "Pt": 19.3, "Ga": 12.0}}, "ground_state": {"method": "r²SCAN", "program": "our DFT code", "energy_above_hull_meV_per_atom": 0, "magnetic_order": "none"}, "run_times": {"this_property": ["Our DFT code, r²SCAN single point with Bader charges (9 atoms, 648 k-points): 20 s on 16 vCPUs (AMD EPYC)."]}}